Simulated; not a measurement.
{"series": "Tensile strength of grain boundaries of Ni (fcc) with Bi", "what_changes": "the boundary, and with it the coverage", "about": "These values are gathered from the members' own records, and the series may have further members that aren't given here. A pair of members is compared in the methods that have both. The methods disagree on it if two put it in opposite orders, each by more than any stated margin, and it's otherwise too close to tell if one is within that margin. Signs are counted likewise. A percentage is null where the mean size is within the margin. Agreement between methods doesn't show that they're right.", "quantities": [{"quantity": "the ideal tensile strength, in GPa", "methods_and_checks": ["Plane-wave PAW DFT in VASP 6.6.1 (our patched build, which its runs name), at 0 K, without vibrations or spin–orbit coupling. A periodic bicrystal is stretched along its boundaries' normal, with its width held at the bulk's and no shear strain, and its atoms are relaxed at each step. The strength is the highest normal stress on that path. r²SCAN, PBEsol and RPBE each have a path of their own, on their own lattice and with their own random shaking. The cell is too small for a crack or a dislocation to start locally, so this is an ideal strength, far above a real one. In our tests, other shaking and a finer k-mesh changed 15 strengths of six boundaries by a median 2%, but one by over 10% (Cu with Bi), and moved Cu's stresses before the peak by up to 9% of its strength, and Al's by about 5%. Merely rerunning an Ir boundary that rearranges changed its strength by up to 12%. Doubling the cell's narrow side lowered the strength of Mo's Σ5 (310) by 11%, and made the Σ3 (111) of Mo and W give way sooner too, but didn't change that of NiAl's Σ5 (310). A second code, our DFT code, with the unstretched cell's height and shear relaxed, gave seven r²SCAN strengths from 5% lower to 0.5% higher. This sort passed its lab check, of the sign of a guest's effect in metals, but with no margin. By the median of two or three boundaries, r²SCAN had the right sign for 36 of 37 pairs of guest and metal that mechanical tests find embrittled, and for 4 of 6 that they find strengthened. Three of those six changes are within 2% of zero, and it wrongly has Th weaken Ir by about 30%. Two more pairs had too few values. Most of the measurements are loose, and the strengths' sizes are unchecked."], "members": [{"member": "Σ5 (210)[001] symmetric tilt boundary, at 7.4 atoms per nm²"}, {"member": "Σ5 (310)[001] symmetric tilt boundary, at 5.2 atoms per nm²"}]}, {"quantity": "its change from that of the clean boundary, in per cent", "methods_and_checks": ["Plane-wave PAW DFT in VASP 6.6.1 (our patched build, which its runs name), at 0 K, without vibrations or spin–orbit coupling. A periodic bicrystal is stretched along its boundaries' normal, with its width held at the bulk's and no shear strain, and its atoms are relaxed at each step. The strength is the highest normal stress on that path. r²SCAN, PBEsol and RPBE each have a path of their own, on their own lattice and with their own random shaking. The cell is too small for a crack or a dislocation to start locally, so this is an ideal strength, far above a real one. In our tests, other shaking and a finer k-mesh changed 15 strengths of six boundaries by a median 2%, but one by over 10% (Cu with Bi), and moved Cu's stresses before the peak by up to 9% of its strength, and Al's by about 5%. Merely rerunning an Ir boundary that rearranges changed its strength by up to 12%. Doubling the cell's narrow side lowered the strength of Mo's Σ5 (310) by 11%, and made the Σ3 (111) of Mo and W give way sooner too, but didn't change that of NiAl's Σ5 (310). A second code, our DFT code, with the unstretched cell's height and shear relaxed, gave seven r²SCAN strengths from 5% lower to 0.5% higher. This sort passed its lab check, of the sign of a guest's effect in metals, but with no margin. By the median of two or three boundaries, r²SCAN had the right sign for 36 of 37 pairs of guest and metal that mechanical tests find embrittled, and for 4 of 6 that they find strengthened. Three of those six changes are within 2% of zero, and it wrongly has Th weaken Ir by about 30%. Two more pairs had too few values. Most of the measurements are loose, and the strengths' sizes are unchecked."], "members": [{"member": "Σ5 (210)[001] symmetric tilt boundary, at 7.4 atoms per nm²"}, {"member": "Σ5 (310)[001] symmetric tilt boundary, at 5.2 atoms per nm²"}]}]}